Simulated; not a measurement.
{"material": "Pnma FeB(001) on R-3c NaNO₃(11-20)", "family": "metals on semiconductors and insulators", "design": {"substrate": "NaNO3", "film": "FeB", "fit": 1}, "method": "One abrupt interface between two stoichiometric slabs in vacuum, at 0 K, with the film strained to the substrate. Indices are on the axes of each space group's standard setting. Each crystal was relaxed beforehand in r²SCAN+rVV10 in VASP. The learned potential PET-MAD ranked its faces and endings, and with D3 chose the arrangement, and but for magnetic metals and some other magnets set the film's thinning and inner displacements and each slab's far face, which DFT holds as they are. r²SCAN+rVV10 in our DFT code (PAW, 480 eV, dipole correction) relaxed up to 6 Å on each side of the interface, and the same atoms of each slab alone, for up to three pairs of endings. The values are those of the pair with the highest work of separation less the cost of its two cuts, which is the potential's less what the bare slabs gain in DFT. Band edges are those of the unstrained bulk crystals in HSE06, plus any spin–orbit shift from r²SCAN in VASP, lined up by the atoms' potentials in each slab's middle, and followed to the interface along any field there.", "check_against_measurements": {"summary": "The barriers were compared with published measurements on 249 pairs, whatever face was measured and with a pair's two barriers related by its measured gap, and were 0.45 eV off for electrons and 0.53 for holes (root mean square), with the largest misses on wide gaps. Their differences between two substrates under one metal beat predicting none, though for electrons only narrowly without the gaps of over 5 eV, but those between two metals on one substrate didn't: they were 0.44 eV off against 0.38, though 70% of those measured at 0.2 eV or more had the right sign. The works were compared with those of 62 pairs, mostly from liquid drops on ceramics or glass and then raised by 28% (the median by which the solid metals' calculated surface energies exceed their liquids' measured surface tensions), and were 0.76 J/m² too high on average, most of all on nitrides, SiC and diamond, and their differences were worse than predicting none (1.04 against 0.54 J/m²). The dipole is unchecked. Where two metals' barriers were calculated to differ by 0.65 eV or more, the measured difference was typically a third of that, so a ranking of metals is the calculation's, and may not hold in real contacts. The 25 electron barriers that were calculated at 0.6 eV or less, with 1.5 eV or more for holes, were 0.5 eV too low on average. About a fifth of the library was added after this comparison: most of its magnets, ordered alloys and semimetals, every crystal of over 24 atoms, and those with Pr, Nd or a noble gas. Eleven electron barriers with those metals, seven of them Cr's, were then 0.77 eV off, or 0.43 without Cr on BN, which was 2.2 eV too low. Three more were stopped unfinished.", "properties": {"electron barrier": {"bar": "missed, with an error in a change of substrate of 0.63 eV, against a bar of 0.40 and 1.31 for predicting no change", "least_change_taken_as_resolved": "0.65 eV"}, "hole barrier": {"bar": "missed, with an error in a change of substrate of 0.80 eV, against a bar of 0.40 and 1.71 for predicting no change", "least_change_taken_as_resolved": "0.8 eV"}}, "failed": {"a barrier's change between two metals on one substrate": "an error of 0.44 eV, against a bar of 0.40 and 0.38 for predicting no change", "work of separation": "an error in a change of 1.04 J/m², against a bar of 0.45 and 0.54 for predicting no change"}}, "warnings": ["r²SCAN often makes a magnetic metal's moments too large, as it may FeB's.", "Nothing tests whether the two crystals would react, or whether this interface could be grown. Other faces, endings or oxygen contents can give very different values."], "caution": "Some of these results are doubtful; see the notes after them.", "substrate": {"formula": "NaNO3", "space_group": "R-3c", "lattice_lengths_A": [5.034, 5.034, 15.959], "face": "(11-20)", "cells_in_the_ending": 1, "outer_planes_before_relaxing": "O, O₂ at 0.6 Å, Na₂N₂ at 1.3 Å, O₂ at 1.9 Å", "hse06_gap_eV": 5.13, "r2scan_rvv10_gap_without_spin_orbit_coupling_eV": 3.61, "spin_orbit_coupling_included": false, "bare_ionisation_energy_eV": 8.18, "bare_electron_affinity_eV": 3.05}, "film": {"formula": "FeB", "space_group": "Pnma", "lattice_lengths_A": [5.477, 2.916, 4.067], "face": "(001)", "cells_in_the_ending": 1, "outer_planes_before_relaxing": "FeB, FeB at 1.0 Å, FeB at 2.0 Å, FeB at 3.0 Å", "note": "The lattice lengths are the unstrained crystal's, and the bare levels the strained film's.", "bare_work_function_eV": 4.6}, "fit": "3 cells of FeB(001) on 1 of NaNO₃(11-20), with [110] along [1-10-1], in 46.4 Å² and 152 atoms; the film is strained by −0.3% and −2.9% in the plane and +1.8% along its normal", "values": {"electron_barrier_eV": 2.03, "hole_barrier_eV": 3.1, "work_of_separation_J_per_m2": 1.36, "shortest_distance_across_A": 1.84, "interface_dipole_eV": -0.48}, "standard_errors": {}, "definitions": {"electron_barrier_eV": "The substrate's conduction edge less the Fermi level.", "hole_barrier_eV": "The Fermi level less the substrate's valence edge.", "work_of_separation_J_per_m2": "The energy to part the interface into two relaxed slabs, with the film still strained.", "shortest_distance_across_A": "The shortest distance between an atom of the substrate and one of the film.", "interface_dipole_eV": "How far joining raises the film's levels against the substrate's, from where a common vacuum level puts them."}, "search": ["the learned potential PET-MAD, with D3's dispersion, relaxed 32 placings of 2 pairs of endings, and has a work of separation of 2.75 J/m² for this one", "NaNO₃ ends, before relaxing and in one cell of its face, in O, O₂ at 0.6 Å, Na₂N₂ at 1.3 Å, O₂ at 1.9 Å", "FeB ends, before relaxing and in one cell of its face, in FeB, FeB at 1.0 Å, FeB at 2.0 Å, FeB at 3.0 Å", "the potential has no spin, and was given Cr in place of Fe", "in the search, magnetic FeB kept its bulk's structure throughout"], "other_endings": ["in the same DFT with FeB ending in FeB, FeB at 1.1 Å, FeB at 2.0 Å, which ranks 0.65 J/m² behind: electron barrier 0.50 eV, hole barrier 4.64 eV, dipole +1.20 eV and work of separation 0.64 J/m² (its joined cell's furthest atom, of O, moved 1.99 Å; less sure, for charge in r²SCAN's own bands, a rearranged joined cell and a rearranged bare slab)"], "bonding": "shortest distance across 1.84 Å (Fe–O, the film's atom first); contacts within 1.17 times their covalent radii and 0.7 Å of both atoms' shortest: Fe–O 15.1 per nm² at 1.84–2.11 Å", "magnetism": ["bulk FeB is ferromagnetic, with 2.2 µB on Fe and 2.0 µB for each formula unit, which came lowest from 10 collinear starts in VASP's r²SCAN before it was relaxed, by 5 meV for each magnetic atom; longer and non-collinear orders weren't tried, and the real crystal's may differ", "in our DFT code's spheres, which differ from VASP's, its magnetic atoms nearest the interface have 2.3 to 2.8 µB on Fe, against 2.6 µB on Fe at the bare face; inside the slab they have 2.0 µB on Fe", "with spins started as in the bulk, the joined cell has 75.0 µB, and its parts 75.4"], "moments_of_the_structures_atoms_bohr_magnetons": [0.0, 0.0, 0.0, -0.0, -0.0, 0.0, -0.0, -0.0, -0.0, 0.0, -0.0, 0.0, -0.0, -0.0, -0.0, 0.0, 0.0, 0.0, -0.0, 0.0, 0.0, 0.0, 0.0, -0.0, -0.0, 0.0, -0.0, 0.0, 0.0, 0.0, -0.0, 0.0, -0.0, -0.0, -0.0, 0.0, 0.0, 0.0, 0.0, -0.0, -0.0, 0.0, 0.0, -0.0, 0.0, -0.0, 0.0, 0.0, 0.0, -0.0, 0.0, -0.0, -0.0, 0.0, 0.0, -0.0, -0.0, 0.0, 0.0, 0.0, -0.0, 0.0, 0.0, -0.0, -0.0, -0.0, 0.0, 0.0, 0.0, 0.0, 0.0, 0.0, -0.0, -0.0, -0.0, -0.0, -0.01, 0.04, 0.18, 0.17, 2.64, -0.11, -0.07, 2.16, 2.01, -0.05, -0.05, 2.07, 2.05, -0.05, -0.05, 2.03, 2.05, -0.05, -0.05, 2.04, 2.05, -0.05, -0.05, 2.11, 1.62, -0.03, -0.08, 2.26, 2.63, -0.11, -0.07, 2.16, 2.01, -0.05, -0.05, 2.07, 2.04, -0.05, -0.05, 2.02, 2.04, -0.05, -0.05, 2.03, 2.07, -0.05, -0.04, 2.02, 1.73, -0.01, -0.08, 2.84, 2.63, -0.11, -0.07, 2.16, 2.01, -0.05, -0.05, 2.07, 2.04, -0.05, -0.05, 2.02, 2.0, -0.05, -0.06, 2.0, 2.13, -0.06, -0.05, 2.06, 2.06, -0.03, -0.07, 2.39], "structure": {"cell_A": [[6.062, 0.0, 0.0], [1.881, 7.652, 0.0], [0.0, 0.0, 46.08]], "symbols": "O O O Na Na N N O O O O O O Na Na N N O O O O O O Na Na N N O O O O O O Na Na N N O O O O O O Na Na N N O O O O O O Na Na N N O O O O O O Na Na N N O O O O O O Na Na N N O O O Fe B B Fe Fe B B Fe Fe B B Fe Fe B B Fe Fe B B Fe Fe B B Fe Fe B B Fe Fe B B Fe Fe B B Fe Fe B B Fe Fe B B Fe Fe B B Fe Fe B B Fe Fe B B Fe Fe B B Fe Fe B B Fe Fe B B Fe Fe B B Fe", "substrate_atoms": 80, "positions_from_the_learned_potential_A": [[2.3, 5.73, 6.66], [5.91, 2.78, 7.1], [1.5, 1.4, 7.0], [3.18, 0.08, 7.84], [3.95, 3.78, 7.76], [1.8, 5.74, 7.8], [0.65, 2.02, 7.66], [2.06, 4.81, 8.62], [7.1, 6.68, 8.19], [0.62, 1.89, 8.93], [3.65, 1.93, 9.08], [3.99, 6.72, 9.61], [5.01, 4.82, 9.6], [0.95, 3.78, 10.31], [0.03, 0.01, 10.24], [3.58, 1.91, 10.33], [4.48, 5.75, 10.23], [4.07, 0.94, 10.96], [3.03, 2.84, 10.94], [1.41, 5.74, 11.59], [4.45, 5.74, 11.48], [6.01, 2.87, 12.2], [0.99, 0.96, 12.2], [3.03, 0.0, 12.83], [3.97, 3.83, 12.83], [7.47, 5.74, 12.83], [6.53, 1.91, 12.83], [1.93, 4.78, 13.46], [6.95, 6.7, 13.46], [6.53, 1.91, 14.09], [3.5, 1.91, 14.09], [3.92, 6.7, 14.72], [4.96, 4.78, 14.72], [7.0, 3.83, 15.35], [6.06, 0.0, 15.35], [3.5, 1.91, 15.35], [4.44, 5.74, 15.35], [4.02, 0.96, 15.98], [2.98, 2.87, 15.98], [4.44, 5.74, 16.61], [7.47, 5.74, 16.61], [6.01, 2.87, 17.24], [0.99, 0.96, 17.24], [3.03, 0.0, 17.87], [3.97, 3.83, 17.87], [7.47, 5.74, 17.87], [6.53, 1.91, 17.87], [1.93, 4.78, 18.49], [6.95, 6.7, 18.49], [6.53, 1.91, 19.12], [3.5, 1.91, 19.12], [3.92, 6.7, 19.75], [4.96, 4.78, 19.75], [7.0, 3.83, 20.38], [6.06, 0.0, 20.38], [3.5, 1.91, 20.38], [4.44, 5.74, 20.38], [4.02, 0.97, 21.01], [2.98, 2.86, 21.01], [1.44, 5.73, 21.72], [4.45, 5.74, 21.63], [6.03, 2.88, 22.31], [0.99, 0.97, 22.31], [4.92, 7.62, 22.95], [3.97, 3.85, 22.86], [1.41, 5.71, 22.97], [0.51, 1.94, 22.92], [1.9, 4.74, 23.6], [6.96, 6.65, 23.6], [0.58, 1.98, 24.18], [3.66, 1.95, 24.17], [3.84, 6.69, 24.86], [4.8, 4.81, 24.91], [6.76, 3.87, 25.4], [0.04, 0.11, 25.35], [3.55, 2.07, 25.39], [4.0, 5.6, 25.45], [4.12, 1.12, 26.05], [2.02, 1.76, 27.44], [5.44, 6.69, 27.44], [3.29, 7.3, 39.42], [5.32, 6.75, 39.4], [6.35, 5.66, 38.46], [2.31, 5.11, 38.44], [4.65, 6.38, 37.35], [2.62, 6.93, 37.34], [2.98, 5.47, 36.39], [7.02, 6.02, 36.37], [3.29, 7.3, 35.28], [5.32, 6.75, 35.27], [6.35, 5.66, 34.32], [2.31, 5.11, 34.3], [4.65, 6.38, 33.22], [2.62, 6.93, 33.2], [2.98, 5.47, 32.25], [7.02, 6.02, 32.23], [3.29, 7.3, 31.15], [5.32, 6.75, 31.13], [6.35, 5.66, 30.18], [2.31, 5.11, 30.16], [4.65, 6.38, 29.08], [2.62, 6.93, 29.06], [2.98, 5.47, 28.11], [7.02, 6.02, 28.09], [6.08, 2.19, 39.42], [2.04, 1.65, 39.4], [3.07, 0.55, 38.46], [5.1, 0.01, 38.44], [1.37, 1.28, 37.35], [5.41, 1.83, 37.34], [5.77, 0.37, 36.39], [3.74, 0.92, 36.37], [6.08, 2.19, 35.28], [2.04, 1.65, 35.27], [3.07, 0.55, 34.32], [5.1, 0.01, 34.3], [1.37, 1.28, 33.22], [5.41, 1.83, 33.2], [5.77, 0.37, 32.25], [3.74, 0.92, 32.23], [6.08, 2.19, 31.15], [2.04, 1.65, 31.13], [3.07, 0.55, 30.18], [5.1, 0.01, 30.16], [1.37, 1.28, 29.08], [5.41, 1.83, 29.06], [5.77, 0.37, 28.11], [3.74, 0.92, 28.09], [4.68, 4.75, 39.42], [6.71, 4.2, 39.4], [1.68, 3.1, 38.46], [3.71, 2.56, 38.44], [6.04, 3.83, 37.35], [4.01, 4.38, 37.34], [4.38, 2.92, 36.39], [2.35, 3.47, 36.37], [4.68, 4.75, 35.28], [6.71, 4.2, 35.27], [1.68, 3.1, 34.32], [3.71, 2.56, 34.3], [6.04, 3.83, 33.22], [4.01, 4.38, 33.2], [4.38, 2.92, 32.25], [2.35, 3.47, 32.23], [4.68, 4.75, 31.15], [6.71, 4.2, 31.13], [1.68, 3.1, 30.18], [3.71, 2.56, 30.16], [6.04, 3.83, 29.08], [4.01, 4.38, 29.06], [4.38, 2.92, 28.11], [2.35, 3.47, 28.09]], "relaxed_positions_A": [[2.3, 5.73, 6.66], [5.91, 2.78, 7.1], [1.5, 1.4, 7.0], [3.18, 0.08, 7.84], [3.95, 3.78, 7.76], [1.8, 5.74, 7.8], [0.65, 2.02, 7.66], [2.06, 4.81, 8.62], [7.1, 6.68, 8.19], [0.62, 1.89, 8.93], [3.65, 1.93, 9.08], [3.99, 6.72, 9.61], [5.01, 4.82, 9.6], [0.95, 3.78, 10.31], [0.03, 0.01, 10.24], [3.58, 1.91, 10.33], [4.48, 5.75, 10.23], [4.07, 0.94, 10.96], [3.03, 2.84, 10.94], [1.41, 5.74, 11.59], [4.45, 5.74, 11.48], [6.01, 2.87, 12.2], [0.99, 0.96, 12.2], [3.03, 0.0, 12.83], [3.97, 3.83, 12.83], [7.47, 5.74, 12.83], [6.53, 1.91, 12.83], [1.93, 4.78, 13.46], [6.95, 6.7, 13.46], [6.53, 1.91, 14.09], [3.5, 1.91, 14.09], [3.92, 6.7, 14.72], [4.96, 4.78, 14.72], [7.0, 3.83, 15.35], [6.06, 0.0, 15.35], [3.5, 1.91, 15.35], [4.44, 5.74, 15.35], [4.02, 0.96, 15.98], [2.98, 2.87, 15.98], [4.44, 5.74, 16.61], [7.47, 5.74, 16.61], [6.01, 2.87, 17.24], [0.99, 0.96, 17.24], [3.03, 0.0, 17.87], [3.97, 3.83, 17.87], [7.47, 5.74, 17.87], [6.53, 1.91, 17.87], [1.93, 4.78, 18.49], [6.95, 6.7, 18.49], [6.53, 1.91, 19.12], [3.5, 1.91, 19.12], [3.92, 6.7, 19.75], [4.96, 4.78, 19.75], [7.0, 3.83, 20.38], [6.06, 0.0, 20.38], [3.5, 1.91, 20.38], [4.44, 5.74, 20.38], [4.01, 0.96, 21.01], [2.99, 2.87, 21.0], [1.43, 5.74, 21.71], [4.45, 5.75, 21.63], [6.03, 2.87, 22.27], [1.0, 0.97, 22.29], [4.94, 7.61, 22.96], [4.0, 3.88, 22.88], [1.42, 5.7, 22.96], [0.51, 1.93, 22.9], [1.9, 4.71, 23.56], [6.99, 6.64, 23.61], [0.54, 1.97, 24.15], [3.59, 1.96, 24.0], [3.83, 6.61, 24.8], [4.86, 4.77, 24.96], [6.87, 3.83, 25.43], [0.09, 0.1, 25.4], [3.53, 2.08, 25.23], [4.02, 5.56, 25.46], [4.13, 1.14, 25.86], [1.96, 1.77, 27.42], [5.41, 6.68, 27.45], [3.29, 7.3, 39.43], [5.32, 6.75, 39.41], [6.35, 5.66, 38.46], [2.31, 5.11, 38.44], [4.65, 6.38, 37.36], [2.62, 6.93, 37.34], [2.98, 5.47, 36.39], [7.01, 6.02, 36.37], [3.29, 7.3, 35.29], [5.32, 6.75, 35.27], [6.35, 5.66, 34.32], [2.31, 5.11, 34.31], [4.65, 6.38, 33.22], [2.62, 6.93, 33.2], [2.97, 5.47, 32.28], [7.0, 6.02, 32.25], [3.27, 7.29, 31.17], [5.29, 6.75, 31.13], [6.35, 5.66, 30.23], [2.33, 5.11, 30.21], [4.6, 6.36, 29.12], [2.66, 6.93, 28.94], [2.9, 5.43, 28.19], [6.98, 6.05, 28.17], [6.07, 2.2, 39.43], [2.04, 1.65, 39.41], [3.07, 0.56, 38.46], [5.1, 0.01, 38.44], [1.37, 1.28, 37.36], [5.4, 1.83, 37.34], [5.77, 0.37, 36.39], [3.74, 0.92, 36.37], [6.07, 2.2, 35.29], [2.04, 1.65, 35.27], [3.07, 0.56, 34.32], [5.1, 0.01, 34.31], [1.37, 1.28, 33.22], [5.4, 1.83, 33.2], [5.76, 0.37, 32.28], [3.72, 0.92, 32.23], [6.05, 2.19, 31.18], [2.03, 1.64, 31.14], [3.06, 0.55, 30.2], [5.1, 0.02, 30.23], [1.35, 1.27, 29.15], [5.43, 1.86, 28.95], [5.76, 0.36, 28.31], [3.72, 0.95, 27.92], [4.68, 4.75, 39.43], [6.71, 4.2, 39.41], [1.68, 3.11, 38.46], [3.71, 2.56, 38.44], [6.04, 3.83, 37.36], [4.01, 4.38, 37.34], [4.37, 2.92, 36.39], [2.35, 3.47, 36.37], [4.68, 4.75, 35.29], [6.71, 4.2, 35.27], [1.68, 3.11, 34.32], [3.71, 2.56, 34.31], [6.04, 3.83, 33.22], [4.01, 4.38, 33.2], [4.37, 2.92, 32.28], [2.34, 3.46, 32.24], [4.66, 4.74, 31.17], [6.71, 4.2, 31.18], [1.67, 3.1, 30.24], [3.71, 2.56, 30.2], [6.04, 3.84, 29.2], [4.06, 4.42, 28.87], [4.43, 2.95, 28.24], [2.35, 3.42, 28.17]], "largest_force_eV_per_A": 0.073}, "notes_on_the_results": {"known_limit": "The crystals have begun to react or mix, which the values include, where atoms have lost at least half of their shortest bonds to their own crystal and are bonded to the other: 2 O of NaNO₃ (from N to Fe). Against measurements of liquid metals on crystals with a gap, this method's works of separation did worse than predicting no change. They are those of ideal, clean faces, and can be many times the measured ones, above all on diamond, SiC and nitrides. Our DFT code often warns that a k-mesh, which is shifted off Γ, lacks the crystal's symmetry. For 107 bulk crystals with that warning, the HSE06 gaps were within 0.1 eV of VASP's. Its effect on the slabs is untested.", "warnings": ["The joined cell has rearranged, moving an atom of O in NaNO₃ by 2.0 Å, and another search could end elsewhere.", "Alone, the slab of NaNO₃ has rearranged, moving an atom of O by 1.8 Å. Its bare levels are that slab's, and the work is measured against it."]}, "run_times": ["structure search with the learned potential PET-MAD and D3 (152 atoms): 630 s on 16 vCPUs (AMD EPYC).", "r²SCAN+rVV10 potentials and edges of a bulk crystal in our DFT code (10 atoms): 6 s on 16 vCPUs (AMD EPYC).", "HSE06 band edges of a bulk crystal in our DFT code (10 atoms): 7 s on 16 vCPUs (AMD EPYC).", "r²SCAN+rVV10 relaxation of a slab in our DFT code, 5 runs (72 to 152 atoms): 58 to 1,313 s each on 16 vCPUs (AMD EPYC, Intel Xeon).", "r²SCAN+rVV10 single point of a slab in our DFT code, 2 runs (152 atoms): 298 to 356 s each on 60 vCPUs (AMD EPYC).", "r²SCAN+rVV10 single point of a slab in our DFT code, 3 runs (72 to 80 atoms): 47 to 126 s each on 16 vCPUs (AMD EPYC)."]}